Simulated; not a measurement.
{"film": "amorphous In–Zn oxide (In:Zn = 1:3)", "defect": "one added F", "method": "Plane-wave PAW DFT in our DFT code, at the one k-point (¼, ¼, ¼) and at the film's own fixed lattice. r²SCAN found the structures, with the middle of a smooth cutoff at 330 eV in the searches and then at 540 eV. HSE06, DD-PBE0 and HISS are single points at those structures, at 510 eV. DD-PBE0 has 1/ε∞ = 0.252 of exact exchange, by the film's calculated ε∞, and HISS is a double range-separated hybrid. An even number of electrons was relaxed without spin, and then tested for a lower magnetic state in r²SCAN, but not in the hybrids. \"HSE06, relaxed\" is no single point, but has each structure converged again in HSE06. At each charge DFT relaxed starting structures about the site. Where a first round of those gave a form of the wanted sort, with an even number of electrons, a learned potential proposed more. The lowest form of that sort was taken, which needn't be the lowest in the cell. Where hops were searched, it then settled, step by step, into any lower minimum that it reaches with its charge kept, either over less than 0.2 eV or, if that minimum is no hop away, by a way no higher than its lowest hop. The film wasn't annealed about it. Only the ion F⁻ was searched, between the film's atoms or in the place of an O that it pushes out. The first starts lay within about 3.5 Å of the chosen O, and were followed wherever they relaxed to. A hop moves the defect by over 1.5 Å, or changes which anions are bonded to each other. It keeps its charge all the way, and in r²SCAN has a barrier back of at least 0.15 eV. Ways on which the charge leaves for a band weren't aimed at, and don't count. A move of under 2.5 Å counts only if the ion both loses a metal and gains one. Changing places with an O was hardly searched. A hop may only cross the void that it's in, and leaving that can take several times as much, so the lowest doesn't show how mobile it is. A hop's barrier is r²SCAN's highest saddle over the start, with no zero-point energy or correction for images. Where it has several, those within 0.1 eV of that one were tested too, and some lower ones, as where its prefactor is large. Its rate adds the waiting time over any of them that lengthens the wait by a quarter or more in some method. An untested one may still be the slowest. A rate is along that one way, and counts no time in any minimum but the start. A hop's end may fall further. A single hop may be undone, so these aren't the activation energies of diffusion. Rates are from harmonic transition-state theory with quantum modes and no thermal expansion, times Skodje and Truhlar's tunnelling factor for a parabolic barrier. A prefactor is one saddle's rate divided by exp(−barrier/kT), so it includes the zero-point energy, which the barrier leaves out. Every method's rate has r²SCAN's prefactor, in which any other mode within 15 cm⁻¹ of zero counts as 15. A hop is a site's lowest of its sort in r²SCAN, even where the defect would sooner ionise. A site has no value where none of that sort was converged, and may have none where its search suggests a lower one, so those that have one needn't be typical. Nor has it one in a method in which the hop is shallow, with a filled level at its start or a counted saddle over the conduction edge or within 0.3 eV of it. Of a site's hops that end with the same sort of bonds among anions, only the lowest counts, and none does where a lower way was left unjoined. Two sites that lead to one form and hop count once. Each quantity is over the sites that have it in all the methods shown, if there are at least four, and a method that lacks over a fifth of its sites isn't shown. Any groups are by the metals about the defect's anion at the start.", "film's_making": "The film is modelled by 7 cubic, periodic and stoichiometric cells of 153 atoms, with no surface and no hydrogen of their own. A learned potential cooled each from a melt, at 30 K/ps from 1,900 to 700 K, at no pressure. Most compositions were cooled more slowly, but those like this one then tend to crystallise. 3 more of this film's cells were dropped for beginning to crystallise. r²SCAN relaxed the cells to zero pressure, though a cube keeps a shear stress of about 1 GPa, and aged them: it put a vacancy (neutral, and +2) or a proton at each O, or a hydride beside each metal atom, relaxed, undid that and relaxed again, and kept any form that was over 0.04 eV lower with no O–O or metal–metal bond. A wider search can still find lower ones. A sputtered or ALD film isn't made so, and its structure may differ.", "known_errors": {"hops": "At 14 sites of seven such defects in two compositions, r²SCAN's search was repeated with about twice the starts and paths. Two, of F and Cl in an O's place, found lower starts and hadn't ended. Of the others' 14 lowest barriers, eight stayed within 0.05 eV, and six fell, by 3 to 23%, so a lower hop is often missed. Converged again in cells four times as large, in r²SCAN at the lower cutoff, 13 barriers moved by 0.06 eV (root mean square; 4% of their mean), and one of them by about 20%. Another, which moves 26 atoms, didn't converge there. At the same structures, 94 r²SCAN barriers, none of them O₂'s, differed in VASP by 0.05 eV (root mean square; 4% of their mean), and the oxide ion's by 9%. Against the RPA at the same structures, 131 barriers of F, Cl, N₂ and the oxide ion differed by 8% in r²SCAN, 4% in HSE06, 5% in DD-PBE0 and 14% in HISS (root mean squares, over their mean of 1.3 eV). These defects' prefactors weren't tested, and nor was the harmonic approximation."}, "lab_check": {"hops": "We know of no measured barrier or rate that is surely this defect's, so these values are unchecked."}, "density_g/cm³": 6.03, "sites": "14 in 7 cells, each an O that was chosen at random, apart from its cell's others", "sites_at_which_a_hop_was_found,_by_charge": {"−1": 14}, "the barrier of the lowest hop found at charge −1 (F moves to another place), in eV": {"sites": 11, "mean": {"r²SCAN": 0.81, "HSE06": 0.8, "DD-PBE0": 0.81, "HISS": 0.81, "HSE06, relaxed": 0.8}, "standard_deviation": {"r²SCAN": 0.36, "HSE06": 0.38, "DD-PBE0": 0.37, "HISS": 0.38, "HSE06, relaxed": 0.37}, "least": {"r²SCAN": 0.31, "HSE06": 0.27, "DD-PBE0": 0.28, "HISS": 0.28, "HSE06, relaxed": 0.27}, "most": {"r²SCAN": 1.29, "HSE06": 1.32, "DD-PBE0": 1.33, "HISS": 1.35, "HSE06, relaxed": 1.33}}, "log10 of the rate per second of the lowest hop found at charge −1 (F moves to another place), at 100 °C": {"sites": 11, "mean": {"r²SCAN": 1.7, "HSE06": 1.9, "DD-PBE0": 1.8, "HISS": 1.8, "HSE06, relaxed": 1.9}, "standard_deviation": {"r²SCAN": 5.0, "HSE06": 5.2, "DD-PBE0": 5.2, "HISS": 5.2, "HSE06, relaxed": 5.2}}, "log10 of the rate per second of the lowest hop found at charge −1 (F moves to another place), at 250 °C": {"sites": 11, "mean": {"r²SCAN": 4.9, "HSE06": 5.0, "DD-PBE0": 5.0, "HISS": 5.0, "HSE06, relaxed": 5.0}, "standard_deviation": {"r²SCAN": 3.6, "HSE06": 3.7, "DD-PBE0": 3.7, "HISS": 3.7, "HSE06, relaxed": 3.7}}, "log10 of the rate per second of the lowest hop found at charge −1 (F moves to another place), at 400 °C": {"sites": 11, "mean": {"r²SCAN": 6.7, "HSE06": 6.7, "DD-PBE0": 6.7, "HISS": 6.7, "HSE06, relaxed": 6.8}, "standard_deviation": {"r²SCAN": 2.9, "HSE06": 2.9, "DD-PBE0": 2.9, "HISS": 2.9, "HSE06, relaxed": 2.9}}}